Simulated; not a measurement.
{"series": "Guests at the Σ17 (410)[001] symmetric tilt boundary of Cu (fcc)", "what_changes": "the guest", "about": "These values are gathered from the members' own records, and the series may have further members that aren't given here. A pair of members is compared in the methods that have both. The methods disagree on it if two put it in opposite orders, each by more than any stated margin, and it's otherwise too close to tell if one is within that margin. Signs are counted likewise. A percentage is null where the mean size is within the margin. Agreement between methods doesn't show that they're right.", "quantities": [{"quantity": "segregation energy, in eV: the guest's lowest form at the boundary less its lowest in the bulk, so negative where it's bound", "methods_and_checks": [{"for": ["H", "B", "C", "N", "O", "F", "Mg", "Al", "Si", "P", "S", "Cl", "Ar", "Sc", "Ti", "Ni", "Zn", "Ga", "Ge", "Zr", "Ru", "Pd", "Ag", "In", "Hf", "Ta", "W", "Au", "Bi"], "about": "r²SCAN relaxations, from a learned potential's search, with the other methods as single points on those structures, scaled to their own lattices. They're at 0 K, with one guest in a small periodic cell. In our tests on 14 cases in metals, twice the area moved the lowest segregation energy by 0.04 eV on average (6% of the mean size, and at most 0.20 eV), and the change in the work of separation by 0.05 eV on average (5% of the mean size, and at most 0.39 eV). Harder searches on other potentials found a form over 0.05 eV lower, in the bulk or at the boundary, in none of 40 random cases, and on the faces in 1 of 40. This sort missed its lab check, of segregation energies in metals. Differences between guests' enthalpies in one metal were off by 0.43 eV, or 139% of their measured size. The median of three of our higher-energy boundaries stood for a polycrystal. Ours is the lowest site's energy at 0 K, while a measurement is made hot, and averages over many sites."}, {"for": ["Mn", "Co"], "about": "r²SCAN relaxations, from a learned potential's search, with the other methods as single points on those structures, scaled to their own lattices. They're at 0 K, with one guest in a small periodic cell. In our tests on 14 cases in metals, twice the area moved the lowest segregation energy by 0.04 eV on average (6% of the mean size, and at most 0.20 eV), and the change in the work of separation by 0.05 eV on average (5% of the mean size, and at most 0.39 eV). Harder searches on other potentials found a form over 0.05 eV lower, in the bulk or at the boundary, in none of 40 random cases, and on the faces in 1 of 40. This sort missed its lab check, of segregation energies in metals. Differences between guests' enthalpies in one metal were off by 0.43 eV, or 139% of their measured size. The median of three of our higher-energy boundaries stood for a polycrystal. Ours is the lowest site's energy at 0 K, while a measurement is made hot, and averages over many sites."}], "members": [{"member": "H", "r²SCAN": -0.27, "PBEsol": -0.26, "RPBE": -0.22}, {"member": "B", "r²SCAN": -1.56, "PBEsol": -1.64, "RPBE": -1.23}, {"member": "C", "r²SCAN": -1.0, "PBEsol": -0.98, "RPBE": -0.75}, {"member": "N", "r²SCAN": -1.07, "PBEsol": -1.02, "RPBE": -0.84}, {"member": "O", "r²SCAN": -1.31, "PBEsol": -1.28, "RPBE": -1.1}, {"member": "F", "r²SCAN": -1.17, "PBEsol": -1.08, "RPBE": -1.0}, {"member": "Mg", "r²SCAN": -0.99, "PBEsol": -1.03, "RPBE": -0.85}, {"member": "Al", "r²SCAN": -0.16, "PBEsol": -0.23, "RPBE": -0.06}, {"member": "Si", "r²SCAN": -0.33, "PBEsol": -0.33, "RPBE": -0.31}, {"member": "P", "r²SCAN": -0.79, "PBEsol": -0.72, "RPBE": -0.67}, {"member": "S", "r²SCAN": -1.04, "PBEsol": -0.94, "RPBE": -0.86}, {"member": "Cl", "r²SCAN": -1.29, "PBEsol": -1.13, "RPBE": -1.1}, {"member": "Ar", "r²SCAN": -2.01, "PBEsol": -1.9, "RPBE": -1.84}, {"member": "Sc", "r²SCAN": -1.51, "PBEsol": -1.49, "RPBE": -1.27}, {"member": "Ti", "r²SCAN": -0.84, "PBEsol": -0.81, "RPBE": -0.64}, {"member": "Mn", "r²SCAN": -0.58, "PBEsol": -0.4, "RPBE": -0.38}, {"member": "Co", "r²SCAN": -0.12}, {"member": "Ni", "r²SCAN": 0.0, "PBEsol": 0.01, "RPBE": 0.0}, {"member": "Zn", "r²SCAN": -0.19, "PBEsol": -0.21, "RPBE": -0.18}, {"member": "Ga", "r²SCAN": -0.17, "PBEsol": -0.18, "RPBE": -0.15}, {"member": "Ge", "r²SCAN": -0.38, "PBEsol": -0.36, "RPBE": -0.31}, {"member": "Zr", "r²SCAN": -1.8, "PBEsol": -1.77, "RPBE": -1.45}, {"member": "Ru", "r²SCAN": -0.29, "PBEsol": -0.21, "RPBE": -0.04}, {"member": "Pd", "r²SCAN": -0.51, "PBEsol": -0.49, "RPBE": -0.37}, {"member": "Ag", "r²SCAN": -0.87, "PBEsol": -0.84, "RPBE": -0.73}, {"member": "In", "r²SCAN": -1.13, "PBEsol": -1.16, "RPBE": -0.96}, {"member": "Hf", "r²SCAN": -1.56, "PBEsol": -1.57, "RPBE": -1.27}, {"member": "Ta", "r²SCAN": -1.09, "PBEsol": -1.09, "RPBE": -0.79}, {"member": "W", "r²SCAN": -0.7, "PBEsol": -0.69, "RPBE": -0.39}, {"member": "Au", "r²SCAN": -0.75, "PBEsol": -0.74, "RPBE": -0.58}, {"member": "Bi", "r²SCAN": -1.74, "PBEsol": -1.79, "RPBE": -1.52}], "agreement": {"margin": 0.05, "PBEsol against r²SCAN": {"on_each_member's_sign": {"agree": 29, "disagree": 0, "too_close_to_tell": 1}, "on_each_pair's_order": {"agree": 397, "disagree": 1, "too_close_to_tell": 37}, "mean_difference": 0.0257, "mean_absolute_difference_as_percent_of_the_mean_size": 5.1, "mean_absolute_difference_in_changes_between_members_as_percent_of_their_mean_size": 10.4}, "RPBE against r²SCAN": {"on_each_member's_sign": {"agree": 28, "disagree": 0, "too_close_to_tell": 2}, "on_each_pair's_order": {"agree": 400, "disagree": 4, "too_close_to_tell": 31}, "mean_difference": 0.175, "mean_absolute_difference_as_percent_of_the_mean_size": 19.3, "mean_absolute_difference_in_changes_between_members_as_percent_of_their_mean_size": 17.5}}}, {"quantity": "change in the ideal work of separation, in eV for each guest, when the boundary is parted into two free faces, with the guest in its lowest form on or just under either face", "methods_and_checks": [{"for": ["H", "B", "C", "N", "O", "F", "Mg", "Al", "Si", "P", "S", "Cl", "Ar", "Sc", "Ti", "Ni", "Zn", "Ga", "Ge", "Zr", "Ru", "Pd", "Ag", "In", "Hf", "Ta", "W", "Au", "Bi"], "about": "r²SCAN relaxations, from a learned potential's search, with the other methods as single points on those structures, scaled to their own lattices. They're at 0 K, with one guest in a small periodic cell. In our tests on 14 cases in metals, twice the area moved the lowest segregation energy by 0.04 eV on average (6% of the mean size, and at most 0.20 eV), and the change in the work of separation by 0.05 eV on average (5% of the mean size, and at most 0.39 eV). Harder searches on other potentials found a form over 0.05 eV lower, in the bulk or at the boundary, in none of 40 random cases, and on the faces in 1 of 40. This sort passed its lab check, of the sign of a guest's effect on cohesion in metals. Most of those measurements are loose, and the size of the change is unchecked."}, {"for": ["Mn", "Co"], "about": "r²SCAN relaxations, from a learned potential's search, with the other methods as single points on those structures, scaled to their own lattices. They're at 0 K, with one guest in a small periodic cell. In our tests on 14 cases in metals, twice the area moved the lowest segregation energy by 0.04 eV on average (6% of the mean size, and at most 0.20 eV), and the change in the work of separation by 0.05 eV on average (5% of the mean size, and at most 0.39 eV). Harder searches on other potentials found a form over 0.05 eV lower, in the bulk or at the boundary, in none of 40 random cases, and on the faces in 1 of 40. This sort passed its lab check, of the sign of a guest's effect on cohesion in metals. Most of those measurements are loose, and the size of the change is unchecked."}], "members": [{"member": "H", "r²SCAN": -0.44, "PBEsol": -0.37, "RPBE": -0.37}, {"member": "B", "r²SCAN": 0.48, "PBEsol": 0.56, "RPBE": 0.51}, {"member": "C", "r²SCAN": -0.05, "PBEsol": -0.05, "RPBE": -0.1}, {"member": "N", "r²SCAN": -0.45, "PBEsol": -0.51, "RPBE": -0.49}, {"member": "O", "r²SCAN": -0.91, "PBEsol": -1.06, "RPBE": -0.91}, {"member": "F", "r²SCAN": -1.61, "PBEsol": -1.78, "RPBE": -1.62}, {"member": "Mg", "r²SCAN": 0.08, "PBEsol": 0.04, "RPBE": 0.31}, {"member": "Al", "r²SCAN": 0.08, "PBEsol": 0.12, "RPBE": 0.1}, {"member": "Si", "r²SCAN": -0.13, "PBEsol": -0.05, "RPBE": 0.01}, {"member": "P", "r²SCAN": -0.83, "PBEsol": -0.72, "RPBE": -0.66}, {"member": "S", "r²SCAN": -1.77, "PBEsol": -1.64, "RPBE": -1.63}, {"member": "Cl", "r²SCAN": -2.92, "PBEsol": -2.84, "RPBE": -2.67}, {"member": "Ar", "r²SCAN": -4.04, "PBEsol": -3.95, "RPBE": -3.9}, {"member": "Sc", "r²SCAN": 0.73, "PBEsol": 0.73, "RPBE": 0.85}, {"member": "Ti", "r²SCAN": 0.54, "PBEsol": 0.52, "RPBE": 0.35}, {"member": "Mn", "r²SCAN": 0.38, "PBEsol": 0.45, "RPBE": 0.43}, {"member": "Co", "r²SCAN": 0.13}, {"member": "Ni", "r²SCAN": -0.01, "PBEsol": 0.0, "RPBE": -0.01}, {"member": "Zn", "r²SCAN": -0.14, "PBEsol": -0.15, "RPBE": -0.1}, {"member": "Ga", "r²SCAN": -0.32, "PBEsol": -0.31, "RPBE": -0.23}, {"member": "Ge", "r²SCAN": -0.6, "PBEsol": -0.54, "RPBE": -0.44}, {"member": "Zr", "r²SCAN": 1.25, "PBEsol": 1.3, "RPBE": 1.34}, {"member": "Ru", "r²SCAN": 0.25, "PBEsol": 0.18, "RPBE": 0.01}, {"member": "Pd", "r²SCAN": 0.36, "PBEsol": 0.39, "RPBE": 0.29}, {"member": "Ag", "r²SCAN": 0.01, "PBEsol": 0.06, "RPBE": -0.03}, {"member": "In", "r²SCAN": -0.21, "PBEsol": -0.17, "RPBE": -0.15}, {"member": "Hf", "r²SCAN": 1.24, "PBEsol": 1.25, "RPBE": 0.97}, {"member": "Ta", "r²SCAN": 0.68, "PBEsol": 0.69, "RPBE": 0.41}, {"member": "W", "r²SCAN": 0.28, "PBEsol": 0.29, "RPBE": 0.02}, {"member": "Au", "r²SCAN": 0.06, "PBEsol": 0.17, "RPBE": -0.04}, {"member": "Bi", "r²SCAN": -1.56, "PBEsol": -1.32, "RPBE": -1.13}], "agreement": {"margin": 0.05, "PBEsol against r²SCAN": {"on_each_member's_sign": {"agree": 25, "disagree": 0, "too_close_to_tell": 5}, "on_each_pair's_order": {"agree": 413, "disagree": 1, "too_close_to_tell": 21}, "mean_difference": 0.0287, "mean_absolute_difference_as_percent_of_the_mean_size": 8.5, "mean_absolute_difference_in_changes_between_members_as_percent_of_their_mean_size": 7.4}, "RPBE against r²SCAN": {"on_each_member's_sign": {"agree": 23, "disagree": 0, "too_close_to_tell": 7}, "on_each_pair's_order": {"agree": 395, "disagree": 8, "too_close_to_tell": 32}, "mean_difference": 0.023, "mean_absolute_difference_as_percent_of_the_mean_size": 16.8, "mean_absolute_difference_in_changes_between_members_as_percent_of_their_mean_size": 15.6}}}]}